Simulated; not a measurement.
{"what": "One Ar atom of 25 eV hits β-Si₃N₄(0001) with 6.0 NH₂ and 6.0 NH per nm², along the normal, as an ion from a plasma would", "aimed_at": "a point 0.1 Å from the highest Si atom", "series": "Other records change one of the energy, the projectile, the angle, the aim and the surface.", "method": "Born–Oppenheimer dynamics on r²SCAN forces from plane-wave PAW DFT in VASP, at a cutoff of 400 eV, with the PAW files Si_GW, N_GW_new, H_GW and Ar_GW, the Γ point, Gaussian smearing of 0.08 eV and no dipole correction. Our script moved the atoms by velocity Verlet, with a varying time step. The slab was relaxed in r²SCAN, to forces of 0.04 eV/Å, and starts at rest, with no thermal or zero-point motion. The Ar arrives as a neutral atom with 25 eV far from the surface, and stands for an ion that has been neutralised on its way in. The atoms at the slab's back are on weak springs, with friction and a mass of at least 16 daltons, so that they take up the shock as a deep solid would. Atoms over 4.9 Å to the side of the first contact have a weaker friction, which takes up what would have spread sideways, unless the projectile has touched them or they're off their sites. Spin-polarised states are tried as atoms come loose. They're also tried every 70 steps while a bond is broken. If a trial's state is lower, and the atom or group that gains the moment is loose, that gets the difference back as motion, having been pulled back by too high a state. Otherwise the difference is lost. Whatever comes clear of the slab is taken out of the cell, and its energy is corrected for the rest of its way by calculating it and the slab apart. The run ends 60 fs after the last atom had 1 eV or was on its way out, or at a limit of time or steps. It goes on for up to 510 fs after the hardest collision while a halogen, or a projectile heavier than He, is driven in and most of the energy is potential, since it may then rebound. If a bond has changed, an atom other than H is over 2 Å from its place, or the slab has gained or lost an atom, it's then relaxed with its back held, which is a sudden quench.", "surface": "The slab was cut from the bulk crystal, with five atomic planes. Its lowest layers are held at the bulk's places, and their cut bonds are capped with H. Its top was annealed with the learned potential PET-MAD-S 1.6, and r²SCAN+rVV10 then chose among several forms. The crystal's own narrow channels run straight through the slab, to its held back. The cell is Si₄₅N₆₉H₄₅, over 150 Å², and 9.3 Å thick. Here only 60 atoms count as its back, and the rest are free.", "known_errors": "This is one trajectory, and no yield or mean. The first collision changes smoothly with the aim and the energy, but what leaves and what damage stays can change wholly with a shift of a few tenths of an Å, as a real surface's vibrations would bring. The surface is undamaged, where one under a plasma is soon disordered. The electrons stay in their ground state, so an ion's neutralisation energy and any heating of the electrons are left out. Along the part of its path that lies no more than 1 Å outside the slab, Lindhard and Scharff's formula puts the projectile's loss to them at 1.1 eV (4% of its energy), which is only a rough guide for so slow an atom, and ignores the slab's gap, which should lessen it. The usual cells' sizes and frictions were tested with the learned potential NEP89 and a ZBL repulsion, on 780 impacts of Ar at 25 to 75 eV on 13 surfaces, against cells of about 800 to 1,500 atoms, which for the amorphous ones were wider but no deeper. The projectile's fate was the same in 97%, and the energy that it kept differed by a mean 0.4% of the impact's. Where either cell lost an atom off its top, both lost as many in about 70%. The counts of broken bonds differed by 28% of their mean. This sort of impact hasn't been checked against measurements.", "depths": "Depths count down from the host's top, which is the highest atom of its own elements in the slab at rest, outside any loose molecule, and are negative above that. Bonds are judged by distance.", "first_atoms_near_the_line_of_flight_in_r²SCAN": [{"atom": "H", "depth_Å": -0.86, "off_the_line_by_Å": 0.52, "bonded_to": "1 N", "its_shortest_bond_Å": 1.01, "Bader_charge_e": 0.47}, {"atom": "N", "depth_Å": 0.0, "off_the_line_by_Å": 0.98, "bonded_to": "1 Si and 2 H", "its_shortest_bond_Å": 1.01, "Bader_charge_e": -1.75}, {"atom": "H", "depth_Å": -0.13, "off_the_line_by_Å": 1.83, "bonded_to": "1 N", "its_shortest_bond_Å": 1.01, "Bader_charge_e": 0.51}, {"atom": "Si", "depth_Å": 1.41, "off_the_line_by_Å": 0.1, "bonded_to": "4 N", "its_shortest_bond_Å": 1.71, "Bader_charge_e": 3.09}], "outcome_in_r²SCAN": "The Ar is reflected, and keeps 3.50 eV (14.0% of its energy). Nothing else leaves within 226 fs. Once relaxed, atoms of the slab that have moved by over 1 Å: 8 H (the deepest began 0.8 Å beneath the host's top), of which 5 took a like atom's place (4 with no change of bonds, as when a group turns). The furthest move is 3.91 Å. Bonds between its remaining atoms that are broken: 2 N–H. New ones: 2 N–H (1.03 to 1.04 Å).", "the_trajectory_in_r²SCAN": {"fs": 226, "steps": 276, "the_projectile's_greatest_depth_Å": 0.12, "its_closest_approaches_Å": {"H": 1.41, "N": 1.98, "Si": 1.88}, "what_came_clear": [{"what": "Ar", "through": "the top", "clear_after_fs": 167, "kinetic_energy_far_away_eV": 3.5, "degrees_from_the_normal": 12, "turned_by_degrees": 168, "cost_of_the_rest_of_its_way_when_taken_out_eV": 0.02}], "greatest_kinetic_energy_of_one_of_the_slab's_atoms_eV": {"Si": {"in_the_trajectory": 1.28, "from_a_head-on_collision_of_two_free_atoms": 24.24}, "N": {"in_the_trajectory": 4.52, "from_a_head-on_collision_of_two_free_atoms": 19.22}, "H": {"in_the_trajectory": 3.22, "from_a_head-on_collision_of_two_free_atoms": 2.4}}, "where_the_energy_is_at_the_end_eV": {"the_motion_of_all_that_left": 3.5, "the_motion_of_all_that_stayed": 5.29, "potential_energy": 7.85, "taken_up_by_friction": 8.79, "lost_by_the_total's_error": -0.45}, "some_steps": {"columns": ["fs", "the projectile's depth, Å", "its kinetic energy, eV", "its nearest atom, Å", "the slab's kinetic energy, eV", "the potential energy, eV"], "rows": [[1.2, -3.78, 25.01, "H 2.97", 0.0, -0.01], [7.1, -3.13, 24.95, "H 2.33", 0.0, 0.04], [13.0, -2.48, 24.24, "H 1.75", 0.03, 0.72], [19.0, -1.86, 20.44, "H 1.41", 0.97, 3.59], [25.7, -1.25, 14.28, "N 1.98", 4.83, 5.87], [34.0, -0.64, 10.01, "H 2.08", 8.32, 6.65], [44.5, -0.09, 4.21, "Si 1.89", 6.94, 13.85], [46.9, 0.0, 2.87, "Si 1.89", 7.06, 15.08], [87.7, -0.65, 2.9, "H 2.49", 6.95, 14.07], [118.4, -1.85, 3.46, "H 2.76", 8.57, 10.31], [133.1, -2.44, 3.5, "H 2.72", 9.05, 9.09], [163.2, -3.65, 3.52, "H 3.26", 7.17, 9.36], [203.9, null, null, null, 6.32, 7.9]]}}, "the_hardest_collision": {"about": "The step with the greatest force on the projectile, before anything had left. Its potential energy counts from the slab at rest and the projectile far away, and is a single point in each method on r²SCAN's structures.", "fs": 46.9, "depth_Å": 0.0, "nearest_atom": "Si", "distance_Å": 1.89, "r²SCAN_force_eV_per_Å": 15.5, "the_projectile's_kinetic_energy_eV": 2.87, "potential_energy_eV": {"r²SCAN": 15.08, "r²SCAN+rVV10": 14.84, "PBEsol": 14.01, "RPBE": 15.76}, "the_methods'_spread": "1.75 eV, which is 7% of the impact's energy"}, "afterwards": {"about": "The slab was relaxed in r²SCAN to forces of 0.07 eV/Å, which can leave a few tenths of an eV of strain. The lasting energy is that of this slab, and of each atom or group that was taken out, relaxed and at rest, over the untouched slab's and the free projectile's. The other methods' are single points on r²SCAN's structures.", "lasting_energy_eV (negative is downhill)": {"r²SCAN": 1.56, "r²SCAN+rVV10": 1.56, "PBEsol": 1.45, "RPBE": 1.41}, "methods_on_its_sign": "they agree", "starting_places_with_no_like_atom_within_1_Å": "3 H", "the_furthest_moves_of_over_1_Å": ["H from 0.40 -0.33 0.86 to 2.72 -2.25 -1.63", "H from 1.30 -3.36 -0.81 to 0.41 -1.90 -0.08", "H from -2.89 -0.91 0.13 to -4.36 -1.44 0.85", "H from 0.15 -1.82 0.13 to 1.08 -0.51 0.60", "H from -4.30 -1.44 0.86 to -2.90 -0.96 0.19", "H from 3.69 -4.71 0.13 to 3.14 -5.54 0.76", "H from 4.45 -2.94 -0.80 to 4.25 -4.03 -0.69", "H from 2.27 -5.24 0.86 to 2.11 -4.29 0.37"]}, "starting_structure": {"about": "36 atoms at and beneath the first contact, relaxed in r²SCAN. All places are in Cartesian Å, with x and y from the aim, and z from the host's top. The line of flight crosses x = y = 0 at z = -1.41.", "cell": [[-6.579, 11.395, 0.0], [-13.158, 0.0, 0.0], [0.0, 0.0, 23.3]], "r²SCAN_gap_on_these_k-points_eV": 3.92, "atoms": ["H 0.40 -0.33 0.86", "H -0.99 2.64 0.86", "H 2.28 2.36 0.86", "H -4.30 -1.44 0.86", "H 0.15 -1.82 0.13", "H -2.89 -0.91 0.13", "H -2.16 3.60 0.13", "H 4.42 -0.20 0.13", "H -2.16 -4.00 0.13", "H 3.69 2.89 0.13", "N 0.47 -0.87 0.00", "N -1.49 2.85 0.00", "N 2.71 2.68 0.00", "N -3.87 -1.11 0.00", "H -2.13 0.86 -0.81", "H 2.51 -0.43 -0.81", "H 1.30 -3.36 -0.81", "H 1.30 4.24 -0.80", "N 0.56 1.56 -1.24", "Si -0.09 -0.03 -1.41", "Si 2.27 1.78 -1.41", "Si -0.49 2.92 -1.41", "N -1.79 0.17 -1.49", "N 2.93 0.21 -1.49", "N 0.54 -3.32 -1.49", "N 0.54 4.28 -1.49", "N 2.75 -2.24 -2.78", "N 0.32 -0.87 -2.87", "Si 1.04 -2.44 -2.87", "Si -2.80 0.17 -2.87", "N -1.42 2.98 -2.87", "Si 3.44 -0.66 -2.87", "N 2.78 2.56 -2.87", "N 0.56 1.56 -4.29", "Si -0.13 -0.04 -4.33", "N -1.85 0.15 -4.33"]}, "run_times": ["r²SCAN relaxation in VASP (159 atoms): 829 s on 32 vCPUs (Intel Xeon).", "single points of a free atom or molecule in VASP, in several spin states (r²SCAN) (1 atoms): 32 s on 16 vCPUs (AMD EPYC).", "a leg of a r²SCAN trajectory in VASP, 2 runs (160 atoms): 1,247 to 7,258 s each on 32 vCPUs (AMD EPYC).", "single points in VASP (r²SCAN, r²SCAN+rVV10, PBEsol, RPBE), 3 runs (159 to 160 atoms): 198 to 335 s each on 32 vCPUs (AMD EPYC, Intel Xeon).", "single points of a free atom or molecule in VASP, in several spin states (r²SCAN, r²SCAN+rVV10, PBEsol, RPBE) (1 atoms): 54 s on 16 vCPUs (AMD EPYC).", "r²SCAN relaxation in VASP, after an impact, 2 runs (159 atoms): 575 to 2,804 s each on 32 vCPUs (AMD EPYC, Intel Xeon).", "r²SCAN single point in VASP, with Bader's charges by critic2 (159 atoms): 201 s on 32 vCPUs (AMD EPYC)."]}